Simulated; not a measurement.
{"material": "P6₃/mmc SrCuAs(11-20) on Pnma ThSe₂(001)", "family": "junctions of semiconductors and insulators", "design": {"substrate": "ThSe2", "film": "SrCuAs", "fit": 1}, "method": "One abrupt interface between two stoichiometric slabs in vacuum, at 0 K, with the film strained to the substrate. Indices are on the axes of each space group's standard setting. Each crystal was relaxed beforehand in r²SCAN+rVV10 in VASP. The learned potential PET-MAD ranked its faces and endings, and with D3 chose the arrangement, and but for magnetic metals and some other magnets set the film's thinning and inner displacements and each slab's far face, which DFT holds as they are. r²SCAN+rVV10 in our DFT code (PAW, 480 eV, dipole correction) relaxed up to 6 Å on each side of the interface, and the same atoms of each slab alone, for up to three pairs of endings. The values are those of the pair with the highest work of separation less the cost of its two cuts, which is the potential's less what the bare slabs gain in DFT. Band edges are those of the unstrained bulk crystals in HSE06, plus any spin–orbit shift from r²SCAN in VASP, lined up by the atoms' potentials in each slab's middle, and followed to the interface along any field there.", "check_against_measurements": {"summary": "The valence offsets were compared with published measurements on 103 pairs, whatever face was measured, and the conduction offsets on 40, many of them derived from measured gaps. They were 0.91 and 0.93 eV off (root mean square). Half of the valence offsets were within 0.38 eV, but 19 missed by over 1 eV, and the worst by 3.9 eV. Sorted afterwards, those with a face that is said to be made neutral by a partly filled plane, or with a warning of a field, did no better than predicting no change, and those with a gap of over 6 eV were about 1.2 eV off. The work and the dipole are unchecked. About a fifth of the library was added after this comparison: most of its magnets, ordered alloys and semimetals, every crystal of over 24 atoms, and those with Pr, Nd or a noble gas.", "properties": {"valence offset": {"bar": "missed, with a mean error in a change of 0.92 eV, against a bar of 0.35 and 1.76 for predicting no change", "least_change_taken_as_resolved": "0.95 eV"}, "conduction offset": {"bar": "missed, with a mean error in a change of 0.70 eV, against a bar of 0.35 and 1.42 for predicting no change", "least_change_taken_as_resolved": "0.95 eV"}}}, "warnings": ["Nothing tests how far the two crystals would react in time, or whether this interface could be grown. Other faces, endings or oxygen contents can give very different values."], "caution": "Some of these results are doubtful; see the notes after them.", "substrate": {"formula": "ThSe2", "space_group": "Pnma", "lattice_lengths_A": [7.611, 4.432, 9.085], "face": "(001)", "cells_in_the_ending": 1, "outer_planes_before_relaxing": "Se, Th at 0.4 Å, Se at 0.9 Å, Se at 2.1 Å", "on_the_relaxed_bare_face": "each element's outermost atom lies at a depth of 0.0 Å for Se and 0.9 Å for Th", "hse06_gap_eV": 1.05, "r2scan_rvv10_gap_without_spin_orbit_coupling_eV": 0.93, "spin_orbit_coupling_included": true, "bare_ionisation_energy_eV": 5.0, "bare_electron_affinity_eV": 3.95}, "film": {"formula": "SrCuAs", "space_group": "P6_3/mmc", "lattice_lengths_A": [4.242, 4.242, 8.512], "face": "(11-20)", "cells_in_the_ending": 1, "outer_planes_before_relaxing": "Sr₂Cu₂As₂, Sr₂Cu₂As₂ at 2.1 Å", "on_the_relaxed_bare_face": "each element's outermost atom lies at a depth of 0.0 Å for As, 0.0 Å for Sr and 0.3 Å for Cu", "note": "The lattice lengths are the unstrained crystal's, and the bare levels the strained film's.", "hse06_gap_eV": 0.52, "r2scan_rvv10_gap_without_spin_orbit_coupling_eV": 0.11, "spin_orbit_coupling_included": true, "bare_ionisation_energy_eV": 3.48, "bare_electron_affinity_eV": 2.95}, "fit": "1 cell of SrCuAs(11-20) on 2 of ThSe₂(001), with [1-100] along [100], in 67.5 Å² and 126 atoms; the film is strained by +4.1% and +3.6% in the plane and −1.7% along its normal", "values": {"valence_offset_eV": 1.09, "conduction_offset_eV": 0.56, "work_of_separation_J_per_m2": 1.42, "shortest_distance_across_A": 2.47, "interface_dipole_eV": -0.43, "alignment": "a broken gap (type III), with the lower conduction edge in ThSe₂ and the higher valence edge in SrCuAs"}, "standard_errors": {"valence_offset_eV": 0.2, "conduction_offset_eV": 0.2, "interface_dipole_eV": 0.2}, "definitions": {"valence_offset_eV": "The film's valence edge less the substrate's.", "conduction_offset_eV": "The film's conduction edge less the substrate's.", "work_of_separation_J_per_m2": "The energy to part the interface into two relaxed slabs, with the film still strained.", "shortest_distance_across_A": "The shortest distance between an atom of the substrate and one of the film.", "interface_dipole_eV": "How far joining raises the film's levels against the substrate's, from where a common vacuum level puts them.", "standard_errors": "Rough allowances for tied endings, a field in a slab, charge in r²SCAN's bands or a semimetal's gap on the k-mesh. They aren't statistical, and leave out the method's own error."}, "search": ["the learned potential PET-MAD, with D3's dispersion, relaxed 32 placings, and has a work of separation of 1.63 J/m² for this one", "ThSe₂ ends, before relaxing and in one cell of its face, in Se, Th at 0.4 Å, Se at 0.9 Å, Se at 2.1 Å", "SrCuAs ends, before relaxing and in one cell of its face, in Sr₂Cu₂As₂, Sr₂Cu₂As₂ at 2.1 Å"], "other_endings": [], "bonding": "shortest distance across 2.47 Å (Cu–Se, the film's atom first); contacts within 1.17 times their covalent radii and 0.7 Å of both atoms' shortest: Cu–Se 3.0 per nm² at 2.47–2.73 Å, As–Th 3.0 per nm² at 2.85–2.94 Å, Sr–Se 7.4 per nm² at 3.03–3.41 Å, Cu–Th 3.0 per nm² at 3.07–3.26 Å", "structure": {"cell_A": [[0.0, 7.611, 0.0], [-8.865, 0.0, 0.0], [0.0, 0.0, 57.6]], "symbols": "Se Th Se Se Th Se Se Th Se Se Th Se Se Th Se Se Th Se Se Th Se Se Th Se Se Th Se Se Th Se Se Th Se Se Th Se Se Th Se Se Th Se Se Th Se Se Th Se Se Th Se Se Th Se Se Th Se Se Th Se Sr Sr Cu Cu As As Sr Sr Cu Cu As As Sr Sr Cu Cu As As Sr Sr Cu Cu As As Sr Sr Cu Cu As As Sr Sr Cu Cu As As Sr Sr Cu Cu As As Sr Sr Cu Cu As As Sr Sr Cu Cu As As Sr Sr Cu Cu As As Sr Sr Cu Cu As As", "substrate_atoms": 60, "positions_from_the_learned_potential_A": [[-1.11, 3.44, 6.54], [-3.32, 1.97, 7.58], [-3.32, 6.5, 7.55], [-1.11, 1.01, 9.17], [-1.1, 5.76, 9.41], [-3.32, 3.66, 9.94], [-3.33, 7.39, 11.51], [-1.11, 1.92, 11.9], [-1.11, 4.87, 12.36], [-3.32, 2.74, 13.64], [-3.32, 5.69, 14.1], [-1.11, 0.22, 14.49], [-1.11, 4.02, 16.05], [-3.32, 1.89, 16.44], [-3.32, 6.54, 16.91], [-1.11, 1.07, 18.18], [-1.11, 5.72, 18.65], [-3.32, 3.59, 19.04], [-3.32, 7.39, 20.6], [-1.11, 1.92, 20.99], [-1.11, 4.87, 21.45], [-3.32, 2.74, 22.73], [-3.32, 5.69, 23.19], [-1.11, 0.22, 23.54], [-1.15, 3.69, 25.22], [-3.47, 1.86, 25.5], [-3.06, 6.63, 26.02], [-0.94, 0.52, 28.42], [-1.1, 5.25, 27.78], [-3.64, 3.75, 28.11], [-5.54, 3.44, 6.54], [-7.76, 1.97, 7.58], [-7.75, 6.5, 7.55], [-5.54, 1.01, 9.17], [-5.53, 5.76, 9.41], [-7.75, 3.66, 9.94], [-7.76, 7.39, 11.51], [-5.54, 1.92, 11.9], [-5.54, 4.87, 12.36], [-7.76, 2.74, 13.64], [-7.76, 5.69, 14.1], [-5.54, 0.22, 14.49], [-5.54, 4.02, 16.05], [-7.76, 1.89, 16.44], [-7.76, 6.54, 16.91], [-5.54, 1.07, 18.18], [-5.54, 5.72, 18.65], [-7.76, 3.59, 19.04], [-7.76, 7.39, 20.6], [-5.54, 1.92, 20.99], [-5.54, 4.87, 21.45], [-7.76, 2.74, 22.73], [-7.76, 5.69, 23.19], [-5.54, 0.23, 23.69], [-5.52, 4.06, 24.94], [-7.69, 1.84, 25.52], [-7.99, 6.59, 25.98], [-5.56, 1.14, 27.39], [-5.52, 5.86, 27.38], [-7.48, 3.74, 27.93], [-3.1, 1.71, 50.99], [-7.53, 1.71, 50.99], [-0.88, 6.38, 50.69], [-5.31, 4.65, 50.69], [-5.31, 6.97, 51.06], [-0.88, 4.06, 51.05], [-3.09, 5.51, 48.96], [-7.53, 5.51, 48.96], [-0.87, 2.99, 48.93], [-5.31, 0.42, 48.94], [-5.31, 2.96, 49.01], [-0.88, 0.45, 49.01], [-3.1, 1.71, 46.87], [-7.53, 1.71, 46.87], [-0.88, 6.75, 46.89], [-5.31, 4.27, 46.89], [-5.31, 6.79, 46.87], [-0.88, 4.24, 46.86], [-3.09, 5.51, 44.81], [-7.53, 5.51, 44.81], [-0.88, 2.97, 44.81], [-5.31, 0.44, 44.81], [-5.31, 2.97, 44.81], [-0.88, 0.45, 44.81], [-3.09, 1.7, 42.73], [-7.53, 1.7, 42.73], [-0.88, 6.77, 42.73], [-5.31, 4.25, 42.73], [-5.31, 6.77, 42.73], [-0.88, 4.25, 42.73], [-3.09, 5.51, 40.64], [-7.53, 5.51, 40.64], [-0.88, 2.97, 40.64], [-5.31, 0.44, 40.64], [-5.31, 2.97, 40.64], [-0.88, 0.45, 40.64], [-3.09, 1.7, 38.55], [-7.53, 1.7, 38.55], [-0.88, 6.77, 38.56], [-5.31, 4.25, 38.55], [-5.31, 6.77, 38.56], [-0.88, 4.25, 38.55], [-3.09, 5.51, 36.47], [-7.53, 5.51, 36.47], [-0.88, 2.97, 36.47], [-5.31, 0.44, 36.47], [-5.31, 2.97, 36.47], [-0.88, 0.45, 36.47], [-3.1, 1.71, 34.39], [-7.53, 1.7, 34.39], [-0.87, 6.75, 34.41], [-5.32, 4.23, 34.37], [-5.32, 6.76, 34.4], [-0.88, 4.28, 34.44], [-3.13, 5.53, 32.35], [-7.48, 5.48, 32.26], [-0.88, 2.95, 32.39], [-5.33, 0.41, 32.28], [-5.32, 2.9, 32.25], [-0.87, 0.51, 32.41], [-3.11, 1.64, 30.2], [-7.52, 1.67, 30.11], [-0.89, 6.75, 30.46], [-5.12, 4.31, 30.29], [-5.33, 6.7, 30.24], [-0.93, 4.34, 30.5]], "relaxed_positions_A": [[-1.11, 3.44, 6.54], [-3.32, 1.97, 7.58], [-3.32, 6.5, 7.55], [-1.11, 1.01, 9.17], [-1.1, 5.76, 9.41], [-3.32, 3.66, 9.94], [-3.33, 7.39, 11.51], [-1.11, 1.92, 11.9], [-1.11, 4.87, 12.36], [-3.32, 2.74, 13.64], [-3.32, 5.69, 14.1], [-1.11, 0.22, 14.49], [-1.11, 4.02, 16.05], [-3.32, 1.89, 16.44], [-3.32, 6.54, 16.91], [-1.11, 1.07, 18.18], [-1.11, 5.72, 18.65], [-3.32, 3.59, 19.04], [-3.32, 7.39, 20.6], [-1.11, 1.92, 20.99], [-1.11, 4.87, 21.45], [-3.32, 2.74, 22.73], [-3.32, 5.69, 23.19], [-1.11, 0.22, 23.55], [-1.18, 3.71, 25.22], [-3.5, 1.88, 25.53], [-3.13, 6.63, 26.0], [-0.93, 0.51, 28.39], [-1.12, 5.26, 27.79], [-3.63, 3.71, 28.09], [-5.54, 3.44, 6.54], [-7.76, 1.97, 7.58], [-7.75, 6.5, 7.55], [-5.54, 1.01, 9.17], [-5.53, 5.76, 9.41], [-7.75, 3.66, 9.94], [-7.76, 7.39, 11.51], [-5.54, 1.92, 11.9], [-5.54, 4.87, 12.36], [-7.76, 2.74, 13.64], [-7.76, 5.69, 14.1], [-5.54, 0.22, 14.49], [-5.54, 4.02, 16.05], [-7.76, 1.89, 16.44], [-7.76, 6.54, 16.91], [-5.54, 1.07, 18.18], [-5.54, 5.72, 18.65], [-7.76, 3.59, 19.04], [-7.76, 7.39, 20.6], [-5.54, 1.92, 20.99], [-5.54, 4.87, 21.45], [-7.76, 2.74, 22.73], [-7.76, 5.69, 23.19], [-5.54, 0.23, 23.63], [-5.53, 4.09, 24.96], [-7.72, 1.84, 25.53], [-7.97, 6.57, 25.95], [-5.59, 1.11, 27.37], [-5.55, 5.82, 27.47], [-7.53, 3.71, 27.89], [-3.07, 1.7, 51.02], [-7.5, 1.7, 51.02], [-0.85, 6.37, 50.72], [-5.29, 4.65, 50.72], [-5.29, 6.97, 51.09], [-0.86, 4.05, 51.08], [-3.07, 5.51, 48.99], [-7.51, 5.51, 48.99], [-0.85, 2.99, 48.96], [-5.28, 0.41, 48.97], [-5.29, 2.96, 49.03], [-0.86, 0.45, 49.03], [-3.07, 1.7, 46.9], [-7.5, 1.7, 46.9], [-0.85, 6.75, 46.92], [-5.29, 4.26, 46.92], [-5.29, 6.78, 46.89], [-0.86, 4.23, 46.89], [-3.07, 5.5, 44.84], [-7.5, 5.5, 44.84], [-0.85, 2.96, 44.84], [-5.29, 0.44, 44.84], [-5.29, 2.96, 44.84], [-0.86, 0.44, 44.84], [-3.07, 1.7, 42.75], [-7.5, 1.7, 42.75], [-0.85, 6.76, 42.76], [-5.29, 4.24, 42.75], [-5.29, 6.76, 42.75], [-0.86, 4.25, 42.75], [-3.07, 5.5, 40.67], [-7.5, 5.5, 40.67], [-0.85, 2.96, 40.67], [-5.29, 0.44, 40.67], [-5.29, 2.96, 40.67], [-0.86, 0.44, 40.67], [-3.07, 1.7, 38.58], [-7.5, 1.7, 38.58], [-0.85, 6.76, 38.58], [-5.29, 4.24, 38.58], [-5.29, 6.76, 38.58], [-0.86, 4.25, 38.58], [-3.07, 5.5, 36.5], [-7.5, 5.5, 36.5], [-0.85, 2.96, 36.5], [-5.29, 0.44, 36.5], [-5.29, 2.96, 36.5], [-0.86, 0.44, 36.5], [-3.07, 1.7, 34.41], [-7.51, 1.7, 34.4], [-0.84, 6.77, 34.43], [-5.3, 4.21, 34.39], [-5.3, 6.76, 34.42], [-0.85, 4.26, 34.46], [-3.09, 5.53, 32.38], [-7.47, 5.47, 32.29], [-0.86, 2.97, 32.4], [-5.3, 0.4, 32.32], [-5.29, 2.88, 32.26], [-0.85, 0.5, 32.4], [-3.07, 1.63, 30.22], [-7.52, 1.66, 30.12], [-0.86, 6.76, 30.46], [-5.09, 4.29, 30.31], [-5.3, 6.69, 30.27], [-0.93, 4.33, 30.48]], "largest_force_eV_per_A": 0.029}, "notes_on_the_results": {"warnings": ["In the slab of SrCuAs, the elements' potentials have shifted from the bulk's by amounts that differ by 0.39 eV, and their mean places its edges.", "In r²SCAN's narrower gaps the two crystals' bands overlap, so charge that passes between them may make the offsets too small.", "The joined cell has rearranged, moving an atom of Se in ThSe₂ by 1.3 Å, and another search could end elsewhere."]}, "run_times": ["structure search with the learned potential PET-MAD and D3 (126 atoms): 159 s on 16 vCPUs (AMD EPYC).", "r²SCAN+rVV10 potentials and edges of a bulk crystal in our DFT code, 2 runs (6 to 12 atoms): 7 to 8 s each on 16 vCPUs (AMD EPYC).", "HSE06 band edges of a bulk crystal in our DFT code, 2 runs (6 to 12 atoms): 10 to 12 s each on 16 vCPUs (AMD EPYC).", "r²SCAN+rVV10 relaxation of a slab in our DFT code, 3 runs (60 to 126 atoms): 103 to 348 s each on 16 vCPUs (Intel Xeon).", "r²SCAN+rVV10 single point of a slab in our DFT code, 3 runs (60 to 126 atoms): 117 to 704 s each on 16 vCPUs (Intel Xeon)."]}